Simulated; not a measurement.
{"formula": "La6CrO12", "space_group": "R-3", "property": "Bader charges", "method": {"name": "r²SCAN, with Bader's analysis of the density", "program": "our DFT code", "known_error": "In our tests on over 100 crystals, our DFT code's and VASP's mean charges of an element differed by 0.01 e in the median, and by about 0.3 e at most, in perchlorates, where our DFT code's match a calculation with all the electrons."}, "notes": ["Sites are numbered by element in the order of the structure's list, and are given only where an element's atoms differ by 0.05 e or more.", "A Bader charge is not an oxidation state: in a salt it's usually smaller, and in an alloy it also counts how the atoms share the space.", "Our own script averages the atoms' charges, and gives any maximum of the density on a bond between two like atoms of a non-metal or metalloid to those atoms.", "The remaining notes are on the crystal's structure and ground state.", "The gap in r²SCAN is typically 20 to 30% too narrow, by our tests."], "structure": {"cell": {"a": 10.205, "c": 9.884}, "sites": [["La", "18f", 0.0509, 0.2584, 0.65], ["Cr", "3a", 0, 0, 0], ["O", "18f", 0.0393, 0.2289, 0.4057], ["O", "18f", 0.0405, 0.1695, 0.8962]], "relaxed_in": "r²SCAN", "starting_structure": "a guess, made by putting other elements into a known structure and scaling its cell"}, "values": {"mean_charges_e": {"La": 2.13, "Cr": 2.3, "O": -1.25}, "charges_of_unlike_sites_e": {"O1": -1.36, "O2": -1.15}, "mean_basin_volumes_Å3": {"La": 18.9, "Cr": 6.3, "O": 14.8}}, "ground_state": {"method": "r²SCAN", "program": "our DFT code", "energy_above_hull_meV_per_atom": 136, "magnetic_order": "none"}, "run_times": {"this_property": ["Our DFT code, r²SCAN single point with Bader charges (19 atoms, 162 k-points): 13 s on 16 vCPUs (AMD EPYC)."]}}